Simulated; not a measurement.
{"material": "P2/c YTaO₄(001) on Cm InGa₃N₄(010) [wurtzite (11-20)]", "family": "junctions of semiconductors and insulators", "design": {"substrate": "InGa3N4", "film": "YTaO4", "fit": 1}, "method": "One abrupt interface between two stoichiometric slabs in vacuum, at 0 K, with the film strained to the substrate. Indices are on the axes of each space group's standard setting. Each crystal was relaxed beforehand in r²SCAN+rVV10 in VASP. The learned potential PET-MAD ranked its faces and endings, and with D3 chose the arrangement, and but for magnetic metals and some other magnets set the film's thinning and inner displacements and each slab's far face, which DFT holds as they are. r²SCAN+rVV10 in our DFT code (PAW, 480 eV, dipole correction) relaxed up to 6 Å on each side of the interface, and the same atoms of each slab alone, for up to three pairs of endings. The values are those of the pair with the highest work of separation less the cost of its two cuts, which is the potential's less what the bare slabs gain in DFT. Band edges are those of the unstrained bulk crystals in HSE06, plus any spin–orbit shift from r²SCAN in VASP, lined up by the atoms' potentials in each slab's middle, and followed to the interface along any field there.", "check_against_measurements": {"summary": "The valence offsets were compared with published measurements on 103 pairs, whatever face was measured, and the conduction offsets on 40, many of them derived from measured gaps. They were 0.91 and 0.93 eV off (root mean square). Half of the valence offsets were within 0.38 eV, but 19 missed by over 1 eV, and the worst by 3.9 eV. Sorted afterwards, those with a face that is said to be made neutral by a partly filled plane, or with a warning of a field, did no better than predicting no change, and those with a gap of over 6 eV were about 1.2 eV off. The work and the dipole are unchecked. About a fifth of the library was added after this comparison: most of its magnets, ordered alloys and semimetals, every crystal of over 24 atoms, and those with Pr, Nd or a noble gas.", "properties": {"valence offset": {"bar": "missed, with a mean error in a change of 0.92 eV, against a bar of 0.35 and 1.76 for predicting no change", "least_change_taken_as_resolved": "0.95 eV"}, "conduction offset": {"bar": "missed, with a mean error in a change of 0.70 eV, against a bar of 0.35 and 1.42 for predicting no change", "least_change_taken_as_resolved": "0.95 eV"}}}, "known_limit": "Our DFT code often warns that a k-mesh, which is shifted off Γ, lacks the crystal's symmetry. For 107 bulk crystals with that warning, the HSE06 gaps were within 0.1 eV of VASP's. Its effect on the slabs is untested.", "warnings": ["InGa₃N₄ is a small ordered cell, which stands for a crystal whose mixed atoms are usually disordered. Its gap and band edges may differ from a random one's by a few tenths of an eV.", "Nothing tests how far the two crystals would react in time, or whether this interface could be grown. Other faces, endings or oxygen contents can give very different values."], "caution": "Some of these results are doubtful; see the notes after them.", "substrate": {"formula": "InGa3N4", "space_group": "Cm", "lattice_lengths_A": [12.058, 3.263, 5.677], "face": "(010)", "cells_in_the_ending": 1, "outer_planes_before_relaxing": "InGa₃N₄, InGa₃N₄ at 1.6 Å", "on_the_relaxed_bare_face": "each element's outermost atom lies at a depth of 0.0 Å for N, 0.1 Å for In and 0.4 Å for Ga", "hse06_gap_eV": 2.19, "r2scan_rvv10_gap_without_spin_orbit_coupling_eV": 1.36, "spin_orbit_coupling_included": true, "bare_ionisation_energy_eV": 6.17, "bare_electron_affinity_eV": 3.99}, "film": {"formula": "YTaO4", "space_group": "P2/c", "lattice_lengths_A": [5.108, 5.432, 5.293], "face": "(001)", "cells_in_the_ending": 1, "outer_planes_before_relaxing": "O, O at 0.5 Å, YTa at 1.3 Å, O at 2.1 Å (the cut goes through a plane of O₂, and leaves it partly filled, with O)", "on_the_relaxed_bare_face": "each element's outermost atom lies at a depth of 0.0 Å for O, 1.1 Å for Y and 1.1 Å for Ta", "note": "The lattice lengths are the unstrained crystal's, and the bare levels the strained film's.", "hse06_gap_eV": 5.63, "r2scan_rvv10_gap_without_spin_orbit_coupling_eV": 4.56, "spin_orbit_coupling_included": true, "bare_ionisation_energy_eV": 8.62, "bare_electron_affinity_eV": 2.99}, "fit": "2 cells of YTaO₄(001) on 1 of InGa₃N₄(010), with [010] along [001], in 60.5 Å² and 196 atoms; the film is strained by +4.7% and +4.2% in the plane and −2.8% along its normal", "values": {"valence_offset_eV": -1.71, "conduction_offset_eV": 1.74, "work_of_separation_J_per_m2": 2.35, "shortest_distance_across_A": 1.9, "interface_dipole_eV": 0.74, "alignment": "straddling (type I), with the lower conduction edge in InGa₃N₄ and the higher valence edge in InGa₃N₄"}, "standard_errors": {}, "definitions": {"valence_offset_eV": "The film's valence edge less the substrate's.", "conduction_offset_eV": "The film's conduction edge less the substrate's.", "work_of_separation_J_per_m2": "The energy to part the interface into two relaxed slabs, with the film still strained.", "shortest_distance_across_A": "The shortest distance between an atom of the substrate and one of the film.", "interface_dipole_eV": "How far joining raises the film's levels against the substrate's, from where a common vacuum level puts them."}, "search": ["the learned potential PET-MAD, with D3's dispersion, relaxed 32 placings, and has a work of separation of 2.24 J/m² for this one", "InGa₃N₄ ends, before relaxing and in one cell of its face, in InGa₃N₄, InGa₃N₄ at 1.6 Å", "YTaO₄ ends, before relaxing and in one cell of its face, in O, O at 0.5 Å, YTa at 1.3 Å, O at 2.1 Å (the cut goes through a plane of O₂, and leaves it partly filled, with O)", "InGa₃N₄'s indices are on its ordered cell's axes, and its (010) is the (11-20) face of its parent wurtzite"], "other_endings": [], "bonding": "shortest distance across 1.90 Å (O–Ga, the film's atom first); contacts within 1.17 times their covalent radii and 0.7 Å of both atoms' shortest: O–Ga 5.0 per nm² at 1.90–1.91 Å, O–In 1.7 per nm² at 2.07 Å, Ta–N 3.3 per nm² at 2.17–2.19 Å, Y–N 3.3 per nm² at 2.37–2.46 Å", "structure": {"cell_A": [[5.677, 0.0, 0.0], [0.051, 10.665, 0.0], [0.0, 0.0, 53.76]], "symbols": "In Ga Ga Ga N N N N In Ga Ga Ga N N N N In Ga Ga Ga N N N N In Ga Ga Ga N N N N In Ga Ga Ga N N N N In Ga Ga Ga N N N N In Ga Ga Ga N N N N In Ga Ga Ga N N N N In Ga Ga Ga N N N N In Ga Ga Ga N N N N In Ga Ga Ga N N N N In Ga Ga Ga N N N N In Ga Ga Ga N N N N In Ga Ga Ga N N N N O O Y Ta O O O O Y Ta O O O O Y Ta O O O O Y Ta O O O O Y Ta O O O O Y Ta O O O O Y Ta O O O O Y Ta O O O O Y Ta O O O O Y Ta O O O O Y Ta O O O O Y Ta O O O O Y Ta O O O O Y Ta O O", "substrate_atoms": 112, "positions_from_the_learned_potential_A": [[2.76, 5.26, 7.0], [1.18, 2.55, 7.31], [2.64, 10.59, 7.28], [1.16, 7.87, 7.36], [2.9, 3.23, 7.06], [0.99, 0.77, 6.85], [2.8, 8.75, 7.19], [0.87, 6.09, 7.01], [5.63, 0.02, 8.53], [3.83, 8.04, 8.66], [5.7, 5.36, 8.59], [3.82, 2.66, 8.64], [5.69, 8.57, 8.72], [3.92, 6.1, 8.55], [0.02, 3.35, 8.66], [3.65, 0.7, 8.67], [2.88, 5.35, 10.25], [0.97, 2.7, 10.32], [2.79, 0.01, 10.31], [0.98, 7.96, 10.33], [2.87, 3.22, 10.3], [1.02, 0.77, 10.24], [2.85, 8.67, 10.32], [0.86, 6.0, 10.28], [0.0, 0.0, 11.91], [3.82, 8.04, 11.91], [5.67, 5.35, 11.91], [3.78, 2.62, 11.91], [0.04, 8.54, 11.91], [3.91, 6.12, 11.91], [5.66, 3.35, 11.91], [3.67, 0.67, 11.91], [2.87, 5.33, 13.55], [0.95, 2.71, 13.55], [2.81, 0.02, 13.55], [0.97, 7.96, 13.55], [2.86, 3.21, 13.55], [1.05, 0.78, 13.55], [2.85, 8.68, 13.55], [0.86, 6.0, 13.55], [0.0, 0.0, 15.18], [3.82, 8.04, 15.18], [5.67, 5.35, 15.18], [3.78, 2.62, 15.18], [0.04, 8.54, 15.18], [3.91, 6.12, 15.18], [5.66, 3.35, 15.18], [3.67, 0.67, 15.18], [2.87, 5.33, 16.81], [0.95, 2.71, 16.81], [2.81, 0.02, 16.81], [0.97, 7.96, 16.81], [2.86, 3.21, 16.81], [1.05, 0.78, 16.81], [2.85, 8.68, 16.81], [0.86, 6.0, 16.81], [0.0, 0.0, 18.44], [3.82, 8.04, 18.44], [5.67, 5.35, 18.44], [3.78, 2.62, 18.44], [0.04, 8.54, 18.44], [3.91, 6.12, 18.44], [5.66, 3.35, 18.44], [3.67, 0.67, 18.44], [2.87, 5.33, 20.07], [0.95, 2.71, 20.07], [2.81, 0.02, 20.07], [0.97, 7.96, 20.07], [2.86, 3.21, 20.07], [1.05, 0.78, 20.07], [2.85, 8.68, 20.07], [0.86, 6.0, 20.07], [0.0, 0.0, 21.71], [3.82, 8.04, 21.71], [5.67, 5.35, 21.71], [3.78, 2.62, 21.71], [0.04, 8.54, 21.71], [3.91, 6.12, 21.71], [5.66, 3.35, 21.71], [3.67, 0.67, 21.71], [2.87, 5.33, 23.34], [0.95, 2.71, 23.34], [2.81, 0.02, 23.34], [0.97, 7.96, 23.34], [2.86, 3.21, 23.34], [1.05, 0.78, 23.34], [2.85, 8.68, 23.34], [0.86, 6.0, 23.34], [5.68, 0.0, 24.96], [3.84, 8.04, 24.94], [5.66, 5.34, 24.94], [3.78, 2.63, 24.95], [0.06, 8.54, 24.95], [3.89, 6.1, 25.02], [5.65, 3.34, 24.95], [3.67, 0.67, 24.98], [2.85, 5.35, 26.71], [0.92, 2.72, 26.6], [2.81, 0.06, 26.63], [1.02, 7.95, 26.57], [2.81, 3.23, 26.53], [1.04, 0.79, 26.6], [2.89, 8.69, 26.58], [0.84, 6.0, 26.55], [5.67, 10.6, 28.17], [3.95, 8.04, 28.08], [5.63, 5.3, 28.11], [3.79, 2.7, 28.11], [0.15, 8.5, 28.18], [3.87, 6.1, 28.47], [5.61, 3.37, 28.2], [3.68, 0.76, 28.26], [2.11, 3.07, 46.91], [4.53, 10.19, 46.49], [0.33, 0.94, 45.58], [3.28, 9.06, 45.71], [4.3, 2.25, 45.02], [2.25, 10.35, 44.58], [1.58, 2.48, 44.3], [5.29, 10.42, 43.89], [3.37, 1.22, 43.18], [0.85, 9.17, 43.15], [5.26, 2.67, 42.38], [1.57, 10.55, 41.87], [2.28, 2.84, 41.86], [4.18, 0.1, 41.35], [0.37, 1.55, 40.6], [3.01, 9.52, 40.59], [4.2, 8.29, 39.82], [2.32, 0.19, 39.25], [1.5, 8.52, 39.37], [5.29, 0.42, 38.8], [3.42, 1.83, 38.02], [0.85, 9.86, 38.03], [5.31, 8.61, 37.27], [1.49, 0.53, 36.71], [2.32, 8.81, 36.8], [4.18, 0.72, 36.23], [0.38, 2.18, 35.48], [3.02, 10.15, 35.48], [4.2, 8.92, 34.7], [2.34, 0.82, 34.19], [1.51, 9.14, 34.22], [5.37, 1.12, 33.57], [3.59, 2.41, 32.82], [0.96, 10.47, 32.88], [5.31, 9.31, 32.12], [1.86, 1.3, 31.8], [2.24, 9.49, 31.62], [4.35, 1.34, 30.88], [0.77, 2.74, 30.41], [3.0, 0.14, 30.25], [3.72, 9.09, 29.66], [1.31, 0.68, 29.53], [2.14, 8.4, 46.91], [4.5, 4.86, 46.49], [0.35, 6.28, 45.58], [3.25, 3.73, 45.71], [4.33, 7.58, 45.02], [2.22, 5.02, 44.58], [1.6, 7.81, 44.3], [5.27, 5.09, 43.89], [3.39, 6.55, 43.18], [0.83, 3.83, 43.15], [5.28, 8.01, 42.38], [1.54, 5.22, 41.87], [2.31, 8.17, 41.86], [4.2, 5.43, 41.35], [0.4, 6.88, 40.6], [2.99, 4.19, 40.59], [4.18, 2.96, 39.82], [2.34, 5.52, 39.25], [1.47, 3.19, 39.37], [5.31, 5.75, 38.8], [3.44, 7.16, 38.02], [0.82, 4.52, 38.03], [5.28, 3.28, 37.27], [1.51, 5.86, 36.71], [2.29, 3.48, 36.8], [4.21, 6.06, 36.23], [0.4, 7.51, 35.48], [2.99, 4.82, 35.48], [4.18, 3.59, 34.7], [2.34, 6.17, 34.18], [1.4, 3.87, 34.3], [5.32, 6.42, 33.63], [3.41, 7.78, 32.89], [0.86, 5.14, 32.94], [5.38, 3.94, 32.0], [1.66, 6.6, 31.73], [2.37, 4.21, 31.78], [4.19, 6.61, 31.08], [0.25, 7.91, 30.48], [2.83, 5.48, 30.26], [2.81, 3.67, 29.44], [1.16, 5.95, 29.44]], "relaxed_positions_A": [[2.76, 5.26, 7.0], [1.18, 2.55, 7.31], [2.64, 10.59, 7.28], [1.16, 7.87, 7.36], [2.9, 3.23, 7.06], [0.99, 0.77, 6.85], [2.8, 8.75, 7.19], [0.87, 6.09, 7.01], [5.63, 0.02, 8.53], [3.83, 8.04, 8.66], [5.7, 5.36, 8.59], [3.82, 2.66, 8.64], [5.69, 8.57, 8.72], [3.92, 6.1, 8.55], [0.02, 3.35, 8.66], [3.65, 0.7, 8.67], [2.88, 5.35, 10.25], [0.97, 2.7, 10.32], [2.79, 0.01, 10.31], [0.98, 7.96, 10.33], [2.87, 3.22, 10.3], [1.02, 0.77, 10.24], [2.85, 8.67, 10.32], [0.86, 6.0, 10.28], [0.0, 0.0, 11.91], [3.82, 8.04, 11.91], [5.67, 5.35, 11.91], [3.78, 2.62, 11.91], [0.04, 8.54, 11.91], [3.91, 6.12, 11.91], [5.66, 3.35, 11.91], [3.67, 0.67, 11.91], [2.87, 5.33, 13.55], [0.95, 2.71, 13.55], [2.81, 0.02, 13.55], [0.97, 7.96, 13.55], [2.86, 3.21, 13.55], [1.05, 0.78, 13.55], [2.85, 8.68, 13.55], [0.86, 6.0, 13.55], [0.0, 0.0, 15.18], [3.82, 8.04, 15.18], [5.67, 5.35, 15.18], [3.78, 2.62, 15.18], [0.04, 8.54, 15.18], [3.91, 6.12, 15.18], [5.66, 3.35, 15.18], [3.67, 0.67, 15.18], [2.87, 5.33, 16.81], [0.95, 2.71, 16.81], [2.81, 0.02, 16.81], [0.97, 7.96, 16.81], [2.86, 3.21, 16.81], [1.05, 0.78, 16.81], [2.85, 8.68, 16.81], [0.86, 6.0, 16.81], [0.0, 0.0, 18.44], [3.82, 8.04, 18.44], [5.67, 5.35, 18.44], [3.78, 2.62, 18.44], [0.04, 8.54, 18.44], [3.91, 6.12, 18.44], [5.66, 3.35, 18.44], [3.67, 0.67, 18.44], [2.87, 5.33, 20.07], [0.95, 2.71, 20.07], [2.81, 0.02, 20.07], [0.97, 7.96, 20.07], [2.86, 3.21, 20.07], [1.05, 0.78, 20.07], [2.85, 8.68, 20.07], [0.86, 6.0, 20.07], [0.0, 0.0, 21.71], [3.82, 8.04, 21.71], [5.67, 5.35, 21.71], [3.78, 2.62, 21.71], [0.04, 8.54, 21.71], [3.91, 6.12, 21.71], [5.66, 3.35, 21.71], [3.67, 0.67, 21.71], [2.87, 5.33, 23.34], [0.95, 2.71, 23.34], [2.81, 0.02, 23.34], [0.97, 7.96, 23.34], [2.86, 3.21, 23.34], [1.05, 0.78, 23.34], [2.85, 8.68, 23.34], [0.86, 6.0, 23.34], [5.67, 0.0, 24.96], [3.84, 8.04, 24.94], [5.65, 5.34, 24.94], [3.77, 2.63, 24.95], [0.06, 8.54, 24.95], [3.88, 6.1, 25.03], [5.65, 3.34, 24.95], [3.66, 0.67, 24.98], [2.84, 5.35, 26.72], [0.93, 2.71, 26.6], [2.81, 0.06, 26.63], [1.01, 7.95, 26.58], [2.81, 3.23, 26.53], [1.04, 0.79, 26.6], [2.88, 8.68, 26.57], [0.83, 6.0, 26.55], [5.68, 10.61, 28.18], [3.93, 8.04, 28.08], [5.62, 5.29, 28.1], [3.79, 2.7, 28.11], [0.14, 8.5, 28.18], [3.86, 6.1, 28.47], [5.61, 3.36, 28.19], [3.68, 0.76, 28.26], [2.11, 3.06, 46.91], [4.53, 10.19, 46.49], [0.33, 0.94, 45.58], [3.28, 9.06, 45.71], [4.31, 2.25, 45.02], [2.25, 10.35, 44.58], [1.58, 2.47, 44.31], [5.29, 10.42, 43.89], [3.37, 1.22, 43.18], [0.86, 9.17, 43.15], [5.26, 2.67, 42.38], [1.57, 10.55, 41.87], [2.28, 2.83, 41.87], [4.18, 0.09, 41.35], [0.38, 1.55, 40.6], [3.02, 9.52, 40.59], [4.2, 8.29, 39.82], [2.32, 0.19, 39.25], [1.5, 8.52, 39.37], [5.29, 0.42, 38.81], [3.42, 1.83, 38.03], [0.85, 9.85, 38.03], [5.31, 8.61, 37.28], [1.49, 0.52, 36.71], [2.32, 8.81, 36.8], [4.18, 0.72, 36.24], [0.38, 2.17, 35.49], [3.02, 10.15, 35.48], [4.2, 8.92, 34.71], [2.35, 0.83, 34.19], [1.5, 9.15, 34.24], [5.38, 1.12, 33.58], [3.6, 2.41, 32.83], [0.99, 10.49, 32.89], [5.37, 9.31, 32.08], [1.86, 1.32, 31.8], [2.36, 9.54, 31.71], [4.36, 1.35, 30.88], [0.77, 2.74, 30.42], [3.01, 0.15, 30.25], [3.63, 9.07, 29.64], [1.32, 0.67, 29.55], [2.14, 8.4, 46.91], [4.5, 4.85, 46.49], [0.35, 6.27, 45.58], [3.25, 3.72, 45.71], [4.33, 7.58, 45.02], [2.22, 5.01, 44.58], [1.6, 7.81, 44.31], [5.27, 5.09, 43.89], [3.39, 6.55, 43.18], [0.83, 3.83, 43.15], [5.28, 8.0, 42.38], [1.54, 5.22, 41.87], [2.31, 8.17, 41.87], [4.2, 5.43, 41.35], [0.4, 6.88, 40.6], [2.99, 4.19, 40.59], [4.18, 2.96, 39.82], [2.34, 5.52, 39.25], [1.47, 3.19, 39.37], [5.32, 5.75, 38.81], [3.44, 7.16, 38.03], [0.82, 4.52, 38.03], [5.28, 3.28, 37.28], [1.51, 5.86, 36.71], [2.3, 3.48, 36.8], [4.21, 6.05, 36.24], [0.4, 7.51, 35.49], [2.99, 4.81, 35.48], [4.18, 3.59, 34.71], [2.35, 6.17, 34.18], [1.4, 3.88, 34.32], [5.34, 6.43, 33.62], [3.42, 7.78, 32.9], [0.87, 5.15, 32.94], [5.39, 3.95, 32.01], [1.66, 6.61, 31.72], [2.37, 4.22, 31.78], [4.18, 6.6, 31.08], [0.23, 7.88, 30.47], [2.82, 5.48, 30.26], [2.83, 3.67, 29.45], [1.15, 5.93, 29.44]], "largest_force_eV_per_A": 0.04}, "notes_on_the_results": {"warnings": ["In the slab of YTaO₄, the elements' potentials have shifted from the bulk's by amounts that differ by 0.50 eV, and their mean places its edges.", "YTaO₄'s bare levels, and so the dipole, are those of its partly filled plane, and may be far from a real surface's. So may the line-up, where the crystals hardly bond.", "The joined cell has rearranged, moving an atom of O in YTaO₄ by 1.5 Å, and another search could end elsewhere.", "Alone, the slab of YTaO₄ has rearranged, moving an atom of O by 2.3 Å. Its bare levels are that slab's, and the work is measured against it."]}, "run_times": ["structure search with the learned potential PET-MAD and D3 (196 atoms): 616 s on 16 vCPUs (AMD EPYC).", "r²SCAN+rVV10 potentials and edges of a bulk crystal in our DFT code, 2 runs (8 to 12 atoms): 4 to 13 s each on 16 vCPUs (AMD EPYC).", "HSE06 band edges of a bulk crystal in our DFT code, 2 runs (8 to 12 atoms): 9 to 12 s each on 16 vCPUs (AMD EPYC, Intel Xeon).", "r²SCAN+rVV10 relaxation of a slab in our DFT code, 3 runs (84 to 196 atoms): 88 to 460 s each on 16 vCPUs (AMD EPYC, Intel Xeon).", "r²SCAN+rVV10 single point of a slab in our DFT code, 3 runs (84 to 196 atoms): 48 to 163 s each on 16 vCPUs (AMD EPYC, Intel Xeon)."]}